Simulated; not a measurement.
{"formula": "K3Mg2AsO6", "space_group": "C2/m", "property": "effective masses", "method": {"name": "r²SCAN without spin–orbit coupling or phonons, as the bare bands' conductivity masses, averaged over each edge's carriers at 300 K", "program": "The DFT code and BoltzTraP2 26.3.1", "known_error": "We have no test on bands as narrow as its holes', whose masses depend strongly on the functional, and whose real carriers often hop as small polarons, while in our tests the electrons' masses of 12 semiconductors were 8% off HSE06's."}, "notes": ["A carrier's mass is the harmonic mean over directions.", "The distance to the next band is the least at one k-point, among the states within 0.1 eV of the edge.", "Coordinates of k are in the reciprocal axes of the conventional cell.", "The remaining notes are on the crystal's structure and ground state.", "The gap in r²SCAN is typically 20 to 30% too narrow, by our tests."], "values": {"electron_mass_mₑ": 0.47, "electron_masses_by_direction_mₑ": {"at 5° from a": 0.43, "along b": 0.46, "at 5° from the normal to the ab plane": 0.55}, "electron_density_of_states_mass_mₑ": 0.47, "effective_density_of_conduction_states_at_300_K_per_cm3": 8e+18, "conduction_bottom_at": "Γ", "distance_to_the_next_conduction_band_eV": 2.34, "hole_mass_mₑ": 3.5, "hole_masses_by_direction_mₑ": {"at 6° from [101]": 2.1, "along b": 3.7, "at 3° from [10−1]": 9.0}, "hole_density_of_states_mass_mₑ": 4.6, "effective_density_of_valence_states_at_300_K_per_cm3": 2.4e+20, "valence_top_at": "zone-boundary point k = (0, 1, 0.5)", "distance_to_the_next_valence_band_eV": 0.01}, "structure": {"cell": {"a": 5.311, "b": 9.202, "c": 6.256, "beta": 106.4}, "sites": [["K", "2a", 0, 0, 0], ["K", "4g", 0, 0.3266, 0], ["As", "2d", 0, 0.5, 0.5], ["Mg", "4h", 0, 0.1664, 0.5], ["O", "4i", 0.2601, 0, 0.6733], ["O", "8j", 0.2065, 0.351, 0.6702]], "relaxed_in": "r²SCAN", "starting_structure": "a guess, made by putting other elements into a known structure and scaling its cell"}, "ground_state": {"method": "r²SCAN", "program": "dft", "energy_above_hull_meV_per_atom": 217, "magnetic_order": "none"}, "run_times": {"this_property": ["r²SCAN single point with band energies, 5 runs (12 atoms, 80 k-points): from 6 s (bands at 320 k-points) to 30 s (bands at 300 k-points) on 16 vCPUs, summing to 67 s.", "BoltzTraP2, band interpolation and Boltzmann transport (12 atoms, 6 bands, 585 irreducible k-points): 12 s on 4 vCPUs (AMD EPYC).", "Together these used 19 vCPU-minutes."]}}